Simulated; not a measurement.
{"material": "perovskite SrZrO₃ with 4 Ca for Sr in 8 formula units, with its cations in a quasi-random order, stress-free", "wanted": "its energy against competing phases", "series": ["perovskite SrMO₃ with 4 Ca for Sr in 8 formula units, with its cations in a quasi-random order, stress-free: M changes", "perovskite SrZrO₃ with 4 M for Sr in 8 formula units, with its cations in a quasi-random order, stress-free: M changes", "perovskite SrZrO₃ with n times 1 Ca for Sr, with its cations in a quasi-random order, stress-free: the share changes", "perovskite AZrO₃ with 4 Ca for A in 8 formula units, with its cations in a quasi-random order, stress-free: A changes"], "method": "Plane-wave PAW DFT in VASP 6.6.1 (a patched build, r10), at 0 K and without spin, in a neutral periodic cell, Sr₄Ca₄Zr₈O₂₄. It has a cutoff of 600 eV, mostly the GW potentials, a correction for Pulay stress, and 8 k-points, moved a quarter of a step off Γ. Its cations' order is the one in that cell whose pair correlations are nearest to a random alloy's. The learned potential PET-MAD searched for distortions from 34 shaken starts, and PBEsol relaxed its lowest 3 minima and went on from the lowest. As the cell repeats, its added Ca atoms form an endless network of sites under 4 Å apart. Each functional relaxed the atoms and the lattice itself, and went on downhill wherever a vibration at Γ was unstable, alone or with a strain, whose stiffness was taken from the learned potential. So only distortions with this cell's period were tried. Each other phase has its own search and relaxations, in a cell and on a k-mesh of its own. HSE06's energies are for the r²SCAN+rVV10 structures, as PBEsol's on a fine k-mesh plus the hybrid's change from it on a coarse one.", "definitions": "A formula unit is that of the undoped host, SrZrO₃, with its share of any added or missing atoms. Energies have no zero-point or thermal part, and no surfaces. A cell's framework is the bonds of the cations on Zr's sites, up to 1.3 times each one's mean length. The cell counts as its phase while it keeps most of the ideal framework's bonds, gains few others, and keeps roughly its shape, so it may be tilted, distorted, or rebuilt around a dopant. Coordinations are Hoppe's effective ones. Other compounds of these elements, which weren't tried, may lie lower.", "known_errors": ["These energies have no check against measurements for such oxides.", "In four cases, finer k-meshes moved these energies by up to 1.5 meV per formula unit (6% of that difference), and HSE06's by up to 4 meV (1% of that one).", "A doped cell is one arrangement, and not an average over them. So the arrangement, and the cell's shape, can decide the sign of a change, and of a trend with the share.", "The learned potential slightly favours polar forms. Of the first 135 cells that were searched again from another seed, two ended lower, by 1 and 4 meV per formula unit. "], "a_formula_unit_could_split_into": {"perovskite SrZrO₃": 0.5, "perovskite CaZrO₃": 0.5}, "its energy over the compounds into which it could split, in meV per formula unit": {"r²SCAN+rVV10": 55.7, "PBEsol": 48.3, "LDA": 51.9, "HSE06": 51.0, "methods_agree_on_the_sign": "yes"}, "each_phase_in_r²SCAN+rVV10": {"perovskite": {"space_group": "Pm", "a_b_c_A": [4.047, 4.052, 4.059], "volume_per_formula_unit_A3": 66.55, "mean_bond_A_and_coordination": {"Sr": [2.602, 7.2], "Ca": [2.487, 6.4], "Zr": [2.098, 6.0]}, "framework's_bonds": {"ideal": 48, "lost": 0, "new": 0}, "largest_shift_from_an_ideal_site_A": 0.65, "HSE06_gap_eV": 5.54}, "perovskite SrZrO₃": {"space_group": "Pnma", "a_b_c_A": [4.103, 4.103, 4.095], "volume_per_formula_unit_A3": 68.93, "mean_bond_A_and_coordination": {"Sr": [2.671, 7.8], "Zr": [2.097, 6.0]}, "framework's_bonds": {"ideal": 24, "lost": 0, "new": 0}, "largest_shift_from_an_ideal_site_A": 0.45, "HSE06_gap_eV": 5.35}, "perovskite CaZrO₃": {"space_group": "Pnma", "a_b_c_A": [4.003, 4.003, 3.995], "volume_per_formula_unit_A3": 63.97, "mean_bond_A_and_coordination": {"Ca": [2.438, 6.3], "Zr": [2.098, 6.0]}, "framework's_bonds": {"ideal": 24, "lost": 0, "new": 0}, "largest_shift_from_an_ideal_site_A": 0.65, "HSE06_gap_eV": 5.68}}, "run_times": ["a search with the learned potential PET-MAD, 3 runs (20 to 40 atoms): 64 to 188 s each on 16 vCPUs (AMD EPYC).", "PBEsol relaxation in VASP, 4 runs (40 atoms): 280 to 495 s each on 32 vCPUs (AMD EPYC).", "PBEsol forces on displaced atoms in VASP, 8 runs (40 atoms): 1,297 to 2,575 s each on 32 vCPUs (AMD EPYC).", "r²SCAN+rVV10 relaxation in VASP (40 atoms): 1,050 s on 32 vCPUs (Intel Xeon).", "PBEsol permittivity and Born charges by perturbation theory in VASP, 2 runs (40 atoms): 1,065 to 1,753 s each on 32 vCPUs (AMD EPYC).", "r²SCAN+rVV10 forces on displaced atoms in VASP, 6 runs (40 atoms): 659 to 1,582 s each on 32 vCPUs (AMD EPYC, Intel Xeon).", "r²SCAN+rVV10 relaxation under constant forces in VASP (40 atoms): 1,302 s on 32 vCPUs (AMD EPYC).", "r²SCAN+rVV10 levels on a fine mesh in VASP (40 atoms): 1,021 s on 32 vCPUs (AMD EPYC).", "PBEsol relaxation under constant forces in VASP (40 atoms): 292 s on 32 vCPUs (AMD EPYC).", "PBEsol levels on a fine mesh in VASP, 2 runs (40 atoms): 504 to 648 s each on 32 vCPUs (AMD EPYC, Intel Xeon).", "LDA relaxation in VASP (40 atoms): 785 s on 32 vCPUs (AMD EPYC).", "LDA forces on displaced atoms in VASP, 6 runs (40 atoms): 152 to 1,700 s each on 32 vCPUs (AMD EPYC, Intel Xeon).", "LDA permittivity and Born charges by perturbation theory in VASP (40 atoms): 1,441 s on 32 vCPUs (AMD EPYC).", "LDA relaxation under constant forces in VASP (40 atoms): 560 s on 32 vCPUs (AMD EPYC).", "LDA levels on a fine mesh in VASP (40 atoms): 348 s on 32 vCPUs (Intel Xeon).", "HSE06 single point in VASP, 3 runs (20 to 40 atoms): 479 to 1,500 s each on 32 vCPUs (AMD EPYC).", "dielectric-dependent hybrid single point in VASP (40 atoms): 912 s on 32 vCPUs (Intel Xeon).", "PBEsol relaxation in VASP, 4 runs (20 atoms): 86 to 218 s each on 16 vCPUs (AMD EPYC, Intel Xeon).", "PBEsol forces on displaced atoms in VASP, 4 runs (20 atoms): 511 to 692 s each on 16 vCPUs (AMD EPYC, Intel Xeon).", "r²SCAN+rVV10 relaxation in VASP, 2 runs (20 atoms): 686 to 877 s each on 16 vCPUs (AMD EPYC).", "PBEsol permittivity and Born charges by perturbation theory in VASP, 2 runs (20 atoms): 721 to 764 s each on 16 vCPUs (AMD EPYC).", "r²SCAN+rVV10 forces on displaced atoms in VASP, 4 runs (20 atoms): 710 to 871 s each on 16 vCPUs (AMD EPYC, Intel Xeon).", "LDA relaxation in VASP, 2 runs (20 atoms): 154 to 265 s each on 16 vCPUs (AMD EPYC).", "LDA forces on displaced atoms in VASP, 3 runs (20 atoms): 176 to 689 s each on 16 vCPUs (AMD EPYC).", "PBEsol levels on a fine mesh in VASP, 2 runs (20 atoms): 126 to 223 s each on 16 vCPUs (AMD EPYC)."]}